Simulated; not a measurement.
{"film": "amorphous InGaZnO₄", "defect": "one added O", "series": "Added O atoms in amorphous InGaZnO₄, from site to site", "method": "Plane-wave PAW DFT in our DFT code, at the one k-point (¼, ¼, ¼) and at the film's own fixed lattice. r²SCAN found the structures, with the middle of a smooth cutoff at 330 eV in the searches and then at 540 eV. HSE06, DD-PBE0 and HISS are single points at those structures, at 510 eV. DD-PBE0 has 1/ε∞ = 0.276 of exact exchange, by the film's calculated ε∞, and HISS is a double range-separated hybrid. An even number of electrons was relaxed without spin, and then tested for a lower magnetic state in r²SCAN, but in the hybrids only at a peroxide's saddles with a narrow gap. \"HSE06, relaxed\" is no single point, but has each structure converged again in HSE06. At each charge DFT relaxed starting structures about the site. Where a first round of those gave a form of the wanted sort, with an even number of electrons, a learned potential proposed more. The lowest form of that sort was taken, which needn't be the lowest in the cell. Where hops were searched, it then settled, step by step, into any lower minimum that it reaches with its charge kept, either over less than 0.2 eV or, if that minimum is no hop away, by a way no higher than its lowest hop. The film wasn't annealed about it. At −2 the added O is an oxide ion like the rest, and is taken to be the one that is left over when all O are matched to the perfect film's sites by the least movement. At 0 two O are bonded, as a peroxide. The first starts lay within about 3.5 Å of the chosen O, and were followed wherever they relaxed to. The charge −1, which has one hole within 4.2 Å of the added O, was searched from their forms. A single hole counts as trapped if two atoms have at least 0.45 of its spin in r²SCAN, by Hirshfeld's moments. r²SCAN tends to spread a hole, and to distort the film too little about it. It may find none where a hybrid would, and the hybrids' single points may bind one too weakly. That, or a missed form, would make the correlation energy U too low. So a hole was also relaxed in HSE06 directly, with the metals pushed back from one O near the defect, and the spin set there. It began from r²SCAN's lowest minimum, or from the form with no hole, and r²SCAN's starts may include its result. In \"HSE06, relaxed\", levels and comparisons between sites take the lower of the two forms, unless that hole went over 4.2 Å away. Where it's over 0.1 eV the lower, those comparisons leave out the other methods' values that involve this charge, as a film's means always do. They leave out those values in every method where HSE06's hole didn't stay at the defect, and r²SCAN's lies over 0.2 eV above one that spread or went elsewhere. A hop moves the defect by over 1.5 Å, or changes which anions are bonded to each other. It keeps its charge all the way, and in r²SCAN has a barrier back of at least 0.15 eV. Ways on which the charge leaves for a band weren't aimed at, and don't count. An oxide ion often moves by pushing on the next, so any O within 3 Å of it may make that move. But where the spare's own place moves no more than 1.5 Å, it's called a rearrangement, and isn't ranked among the ion's hops. A peroxide's paths were searched without spin, so a lower one on which its two holes part would be missed. A hop's barrier is r²SCAN's highest saddle over the start, with no zero-point energy or correction for images. Where it has several, those within 0.1 eV of that one were tested too, and some lower ones, as where its prefactor is large. So was every saddle at which a peroxide's bond is over 1.6 Å long, or shared with a third O, as the hybrids raise those. Its rate adds the waiting time over any of them that lengthens the wait by a quarter or more in some method. An untested one may still be the slowest. A rate is along that one way, and counts no time in any minimum but the start. A hop's end may fall further. A single hop may be undone, so these aren't the activation energies of diffusion. Climbing-image nudged elastic bands (NEBs) ran towards the likeliest neighbouring minima. A saddle was sought at each hump, and any that converged was relaxed down both sides, until saddles, or NEBs with no hump, joined the two ends, or a few rounds had run. The lowest hops found are given, with each sort of end in turn. Rates are from harmonic transition-state theory with quantum modes and no thermal expansion, times Skodje and Truhlar's tunnelling factor for a parabolic barrier. A prefactor is one saddle's rate divided by exp(−barrier/kT), so it includes the zero-point energy, which the barrier leaves out. Every method's rate has r²SCAN's prefactor, in which any other mode within 15 cm⁻¹ of zero counts as 15. The modes are the whole cell's, at the lower cutoff. Structures and charges are r²SCAN's. A way that was still unjoined after a few rounds of NEBs was dropped, unless those put it under every joined hop, in which case more were run. In, Ga and Zn count as bonded to O, F or N within 2.65, 2.35 and 2.5 Å, and to Cl within 0.35 more. Two anions are bonded within 2.1 Å, or 2.3 with Cl. A metal's count of O leaves out an added O₂. Its bond to O is broken or made if it passes that length by 0.15 Å on both sides.", "film's_making": "The film is modelled by 8 cubic, periodic and stoichiometric cells of 168 atoms, with no surface and no hydrogen of their own. A learned potential cooled each from a melt, at 10 K/ps from 1,900 to 700 K, at no pressure. r²SCAN relaxed the cells to zero pressure, though a cube keeps a shear stress of about 1 GPa, and aged them: it put a vacancy (neutral, and +2) or a proton at each O, or a hydride beside each metal atom, relaxed, undid that and relaxed again, and kept any form that was over 0.04 eV lower with no O–O or metal–metal bond. A wider search can still find lower ones. A sputtered or ALD film isn't made so, and its structure may differ.", "known_errors": "At 14 sites of seven such defects in two compositions, r²SCAN's search was repeated with about twice the starts and paths. Two, of F and Cl in an O's place, found lower starts and hadn't ended. Of the others' 14 lowest barriers, eight stayed within 0.05 eV, and six fell, by 3 to 23%, so a lower hop is often missed. Converged again in cells four times as large, in r²SCAN at the lower cutoff, 13 barriers moved by 0.06 eV (root mean square; 4% of their mean), and one of them by about 20%. Another, which moves 26 atoms, didn't converge there. At the same structures, 94 r²SCAN barriers, none of them O₂'s, differed in VASP by 0.05 eV (root mean square; 4% of their mean), and the oxide ion's by 9%. Against the RPA at the same structures, 131 barriers of F, Cl, N₂ and the oxide ion differed by 8% in r²SCAN, 4% in HSE06, 5% in DD-PBE0 and 14% in HISS (root mean squares, over their mean of 1.3 eV). But 31 of a peroxide were on average 5% under the RPA's in r²SCAN, and 28% over it in HSE06, 33% in DD-PBE0 and 55% in HISS. These defects' prefactors weren't tested, and nor was the harmonic approximation.", "lab_check": "We know of no measured barrier or rate that is surely this defect's, so these values are unchecked.", "cell": {"atoms": "In24 Ga24 Zn24 O96", "side_Å": 12.93, "film's_density_g/cm³": 5.84}, "site": "cell 2, site 164, an O that was chosen at random, apart from its cell's others", "charges": [{"charge": "−2", "start": {"it_is": "an oxide ion", "its_anions": [{"atom": "O", "its_metals_(and_how_many_O_each_has)": "Ga at 1.84 Å (4 O), Zn at 1.90 Å (4 O), In at 2.10 Å (6 O)", "Bader_charge_e": -1.29}]}, "other_charges'_lowest_forms,_with_electrons_at_the_conduction_edge": {"0": {"away_Å": 1.0, "over_this_start,_with_that_move_but_no_barrier_eV": {"r²SCAN": 1.18, "HSE06": 1.45, "DD-PBE0": 2.26, "HISS": 2.26, "HSE06, relaxed": 1.49}}, "−1": {"away_Å": 0.2, "over_this_start,_with_that_move_but_no_barrier_eV": {"r²SCAN": 0.72, "HSE06": 1.01, "DD-PBE0": 1.41, "HISS": 1.4, "HSE06, relaxed": 1.02}}}, "search": "22 relaxations at neighbouring places, 12 NEBs and 18 saddles, some of which may be the same", "hops": [{"hop": "the spare oxide ion moves on", "the_spare's_place_moves,_whichever_O_takes_it,_by_Å": 4.48, "saddles_on_the_way": 2, "film's_change": {"furthest_move": "O by 1.98 Å", "move_over_0.5_Å": "7 O, 1 Ga and 4 Zn", "bonds_broken": "1 In–O, 2 Ga–O and 5 Zn–O", "bonds_made": "3 Ga–O and 6 Zn–O"}, "saddle": {"its_unstable_mode_moves_most": "O", "moving_O's_metals": "Ga at 1.83 Å (5 O), Zn at 1.97 Å (4 O), Zn at 2.10 Å (4 O)", "atoms_within_3.5_Å_of_the_moving_O_xyz": "O 0.00 0.00 0.00; Ga 0.93 -1.22 -1.00; Zn -1.67 0.71 -0.78; Zn -0.11 1.41 1.55; Ga 1.61 1.54 -1.04; O 1.29 0.19 -2.28; O -2.09 1.11 1.14; O 0.65 2.58 0.16; O 0.44 -2.98 0.22; O -0.12 -2.18 -2.22; Ga -2.35 -0.48 2.03; O 2.65 -1.83 -0.60; O -1.15 -1.87 2.51; O 3.19 0.96 -0.25; O -2.73 -0.75 -1.89", "imaginary_wavenumber_cm⁻¹": 71}, "end": {"it_is": "an oxide ion", "its_anions": [{"atom": "O", "its_metals_(and_how_many_O_each_has)": "Ga at 1.86 Å (5 O), Ga at 1.95 Å (5 O), Zn at 1.97 Å (4 O)", "Bader_charge_e": -1.32}]}, "end_over_the_start_eV": {"r²SCAN": 0.07, "HSE06": 0.07, "DD-PBE0": 0.07, "HISS": 0.12, "HSE06, relaxed": 0.07}, "barrier_eV": {"r²SCAN": 0.48, "HSE06": 0.42, "DD-PBE0": 0.41, "HISS": 0.38, "HSE06, relaxed": 0.42}, "barrier's_range_across_methods": {"eV": 0.1, "percent_of_their_mean": 23}, "zero-point_change_eV": 0.01, "rates": {"100 °C": {"prefactor_THz": 4.9, "log10_of_the_rate_per_second": {"r²SCAN": 6.2, "HSE06": 7.0, "DD-PBE0": 7.1, "HISS": 7.5, "HSE06, relaxed": 7.1}, "range_in_decades": 1.3}, "250 °C": {"prefactor_THz": 5.4, "log10_of_the_rate_per_second": {"r²SCAN": 8.1, "HSE06": 8.7, "DD-PBE0": 8.8, "HISS": 9.1, "HSE06, relaxed": 8.7}, "range_in_decades": 0.9}, "400 °C": {"prefactor_THz": 5.7, "log10_of_the_rate_per_second": {"r²SCAN": 9.2, "HSE06": 9.6, "DD-PBE0": 9.7, "HISS": 9.9, "HSE06, relaxed": 9.6}, "range_in_decades": 0.7}}}, {"hop": "the spare oxide ion moves on", "the_spare's_place_moves,_whichever_O_takes_it,_by_Å": 4.7, "saddles_on_the_way": 1, "film's_change": {"furthest_move": "O by 1.97 Å", "move_over_0.5_Å": "3 O, 2 Zn and 1 In", "bonds_broken": "4 In–O, 2 Ga–O and 2 Zn–O", "bonds_made": "2 In–O, 1 Ga–O and 3 Zn–O"}, "saddle": {"its_unstable_mode_moves_most": "O", "moving_O's_metals": "Zn at 1.99 Å (4 O), In at 2.09 Å (5 O), Ga at 2.11 Å (5 O)", "atoms_within_3.5_Å_of_the_moving_O_xyz": "O 0.00 0.00 0.00; Zn -1.37 0.70 -1.27; In -0.17 0.08 2.08; Ga 1.10 -0.83 -1.59; O -0.64 -0.76 -2.38; O 2.02 -1.75 -0.26; O -1.25 2.47 -0.71; O -1.82 -1.21 1.92; In 0.69 2.92 0.26; O 1.92 0.72 -2.27; In -1.79 -2.20 -1.20; In 0.83 -2.91 1.04; O -3.02 -0.38 -0.99; O 1.09 -1.50 2.64; O 1.02 1.83 2.47; Zn -3.17 -0.25 0.94; O 2.75 1.86 0.33", "imaginary_wavenumber_cm⁻¹": 103}, "end": {"it_is": "an oxide ion", "its_anions": [{"atom": "O", "its_metals_(and_how_many_O_each_has)": "Zn at 1.87 Å (4 O), Ga at 1.93 Å (5 O), In at 2.24 Å (6 O), In at 2.38 Å (6 O)", "Bader_charge_e": -1.28}]}, "end_over_the_start_eV": {"r²SCAN": 0.15, "HSE06": 0.09, "DD-PBE0": 0.08, "HISS": 0.06, "HSE06, relaxed": 0.1}, "barrier_eV": {"r²SCAN": 0.62, "HSE06": 0.64, "DD-PBE0": 0.66, "HISS": 0.75, "HSE06, relaxed": 0.66}, "barrier's_range_across_methods": {"eV": 0.13, "percent_of_their_mean": 19}, "zero-point_change_eV": -0.02, "rates": {"100 °C": {"prefactor_THz": 6.9, "log10_of_the_rate_per_second": {"r²SCAN": 4.5, "HSE06": 4.1, "DD-PBE0": 4.0, "HISS": 2.8, "HSE06, relaxed": 3.9}, "range_in_decades": 1.7}, "250 °C": {"prefactor_THz": 6.3, "log10_of_the_rate_per_second": {"r²SCAN": 6.8, "HSE06": 6.6, "DD-PBE0": 6.5, "HISS": 5.6, "HSE06, relaxed": 6.4}, "range_in_decades": 1.2}, "400 °C": {"prefactor_THz": 6.1, "log10_of_the_rate_per_second": {"r²SCAN": 8.1, "HSE06": 8.0, "DD-PBE0": 7.9, "HISS": 7.2, "HSE06, relaxed": 7.8}, "range_in_decades": 1.0}}}], "barriers_of_the_other_hops_that_were_found,_in_r²SCAN_at_the_lower_cutoff_eV": [0.64, 1.16, 1.62, 2.03, 2.49], "notes": ["r²SCAN's search also met a minimum 0.12 eV under the start, with the defect 4.0 Å away and 8 of the atoms moved by over 0.5 Å."]}, {"charge": "0", "start": {"it_is": "a peroxide ion", "bonds": ["O–O at 1.500 Å"], "its_anions": [{"atom": "O", "its_metals_(and_how_many_O_each_has)": "Zn at 1.94 Å (4 O), In at 2.19 Å (6 O)", "Bader_charge_e": -0.66}, {"atom": "O", "its_metals_(and_how_many_O_each_has)": "In at 2.16 Å (6 O), In at 2.20 Å (6 O), In at 2.30 Å (6 O)", "Bader_charge_e": -0.75}]}, "other_charges'_lowest_forms,_with_electrons_at_the_conduction_edge": {"−1": {"away_Å": 1.2, "over_this_start,_with_that_move_but_no_barrier_eV": {"r²SCAN": -0.46, "HSE06": -0.44, "DD-PBE0": -0.85, "HISS": -0.85, "HSE06, relaxed": -0.47}}, "−2": {"away_Å": 1.0, "over_this_start,_with_that_move_but_no_barrier_eV": {"r²SCAN": -1.18, "HSE06": -1.45, "DD-PBE0": -2.26, "HISS": -2.26, "HSE06, relaxed": -1.49}}}, "search": "36 relaxations at neighbouring places, 27 NEBs and 30 saddles, some of which may be the same", "hops": [{"hop": "the O–O bond passes to another pair of O", "saddles_on_the_way": 1, "film's_change": {"furthest_move": "O by 1.55 Å", "move_over_0.5_Å": "1 O, 1 In and 1 Zn", "bonds_broken": "1 In–O and 1 Zn–O", "bonds_made": "1 Zn–O"}, "saddle": {"its_unstable_mode_moves_most": "O", "bonds": ["O–O at 1.987 Å", "O–O at 1.895 Å"], "its_anions": [{"atom": "O", "its_metals_(and_how_many_O_each_has)": "Ga at 1.85 Å (4 O), Zn at 2.02 Å (4 O), In at 2.18 Å (6 O)", "Bader_charge_e": -1.08}, {"atom": "O", "its_metals_(and_how_many_O_each_has)": "Zn at 1.90 Å (4 O), In at 2.15 Å (6 O)", "Bader_charge_e": -0.64}, {"atom": "O", "its_metals_(and_how_many_O_each_has)": "In at 2.13 Å (6 O), In at 2.16 Å (6 O), In at 2.20 Å (6 O)", "Bader_charge_e": -1.01}], "moving_O's_metals": "Zn at 1.90 Å (4 O), In at 2.15 Å (6 O)", "atoms_within_3.5_Å_of_the_moving_O_xyz": "O 0.00 0.00 0.00; O 0.63 -1.33 -1.20; Zn -1.53 0.13 -1.12; O -0.32 1.65 1.06; In 2.03 0.23 -0.67; Ga -0.55 0.66 2.62; O 1.43 1.48 -2.23; O 2.85 -1.27 0.53; O -1.84 -0.69 2.49; O 1.07 -0.03 3.08; O -3.20 -0.61 -0.48; O -1.46 -0.16 -3.00; O -2.56 1.98 -0.87; O 2.69 1.96 0.50", "imaginary_wavenumber_cm⁻¹": 337}, "end": {"it_is": "a peroxide ion", "bonds": ["O–O at 1.471 Å"], "its_anions": [{"atom": "O", "its_metals_(and_how_many_O_each_has)": "Ga at 1.91 Å (4 O), Zn at 2.16 Å (4 O), In at 2.26 Å (6 O)", "Bader_charge_e": -0.75}, {"atom": "O", "its_metals_(and_how_many_O_each_has)": "Zn at 1.98 Å (4 O), In at 2.16 Å (5 O)", "Bader_charge_e": -0.68}]}, "end_over_the_start_eV": {"r²SCAN": 0.38, "HSE06": 0.35, "DD-PBE0": 0.35, "HISS": 0.33, "HSE06, relaxed": 0.35}, "barrier_eV": {"r²SCAN": 1.22, "HSE06": 1.6, "DD-PBE0": 1.67, "HISS": 1.92, "HSE06, relaxed": 1.61}, "barrier's_range_across_methods": {"eV": 0.7, "percent_of_their_mean": 44}, "zero-point_change_eV": -0.04, "rates": {"100 °C": {"prefactor_THz": 31.0, "log10_of_the_rate_per_second": {"r²SCAN": -3.0, "HSE06": -8.1, "DD-PBE0": -9.1, "HISS": -12.5, "HSE06, relaxed": -8.2}, "range_in_decades": 9.5}, "250 °C": {"prefactor_THz": 26.0, "log10_of_the_rate_per_second": {"r²SCAN": 1.6, "HSE06": -2.0, "DD-PBE0": -2.7, "HISS": -5.1, "HSE06, relaxed": -2.1}, "range_in_decades": 6.7}, "400 °C": {"prefactor_THz": 24.0, "log10_of_the_rate_per_second": {"r²SCAN": 4.2, "HSE06": 1.4, "DD-PBE0": 0.9, "HISS": -1.0, "HSE06, relaxed": 1.4}, "range_in_decades": 5.2}}}], "barriers_of_the_other_hops_that_were_found,_in_r²SCAN_at_the_lower_cutoff_eV": [1.27, 1.55, 1.78, 2.6], "notes": ["r²SCAN's search also met a minimum 0.35 eV under the start, with the defect 3.4 Å away and 8 of the atoms moved by over 0.5 Å.", "In r²SCAN, HSE06, DD-PBE0, HISS and relaxed HSE06, another charge's lowest form lies under the top of every hop that was found, so it may sooner change its charge in a film that has free electrons. Doing so in place may take more."]}], "note_on_the_runs": "A run of rough relaxations has up to four, with the time of all and the steps of the longest.", "run_times": ["rough r²SCAN relaxations of a search, in our DFT code, 15 runs (169 atoms): 373 to 4,231 s each on 4 vCPUs (AMD EPYC, Intel Xeon).", "rough r²SCAN bands, with their saddles and descents, in our DFT code, 39 runs (169 atoms): 251 to 5,200 s each on 4 vCPUs (AMD EPYC, Intel Xeon).", "r²SCAN saddle search and single point, in our DFT code, 3 runs (169 atoms): 258 to 652 s each on 8 vCPUs (AMD EPYC, Intel Xeon).", "single points in HSE06, DD-PBE0, HISS, with the search for lower states, in our DFT code, 6 runs (169 atoms): 41 to 55 s each on one H100.", "HSE06 saddle search and single point, in our DFT code, 3 runs (169 atoms): 30 to 39 s each on one H100.", "r²SCAN relaxation and single point, in our DFT code, 3 runs (169 atoms): 225 to 390 s each on 8 vCPUs (AMD EPYC, Intel Xeon).", "HSE06 relaxation and single point, in our DFT code, 3 runs (169 atoms): 24 to 27 s each on one H100.", "the whole cell's rough r²SCAN force constants, by finite differences, in our DFT code, 5 runs (169 atoms): 183 to 284 s each on one H100."]}